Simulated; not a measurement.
{"material": "I4/mmm Sr₂TiO₄(001) on Cmme Pb₂OClF(010)", "family": "junctions of semiconductors and insulators", "design": {"substrate": "Pb2OClF", "film": "Sr2TiO4", "fit": 1}, "method": "One abrupt interface between two stoichiometric slabs in vacuum, at 0 K, with the film strained to the substrate. Each crystal was relaxed beforehand in r²SCAN+rVV10 in VASP. The learned potential PET-MAD ranked its faces and endings, and with D3 chose the arrangement, and but for a ferromagnet set the film's thinning and inner displacements and each slab's far face, which DFT holds as they are. r²SCAN+rVV10 in our DFT code (PAW, 480 eV, dipole correction) relaxed up to 6 Å on each side of the interface, and the same atoms of each slab alone, for up to three pairs of endings. The values are those of the pair with the highest work of separation less what its two cuts cost in the potential. Band edges are those of the unstrained bulk crystals in HSE06, plus any spin–orbit shift from r²SCAN in VASP, lined up by the atoms' potentials in each slab's middle, and followed to the interface along any field there.", "check_against_measurements": {"summary": "The valence offsets were compared with published measurements on 103 pairs, whatever face was measured, and the conduction offsets on 40, many of them derived from measured gaps. They were 0.91 and 0.93 eV off (root mean square). Half of the valence offsets were within 0.38 eV, but 19 missed by over 1 eV, and the worst by 3.9 eV. Sorted afterwards, those with a face that is said to be made neutral by a partly filled plane, or with a warning of a field, did no better than predicting no change, and those with a gap of over 6 eV were about 1.2 eV off. The work and the dipole are unchecked. About a fifth of the library was added after this comparison: most of its magnets, ordered alloys and semimetals, every crystal of over 24 atoms, and those with Pr, Nd or a noble gas.", "properties": {"valence offset": {"bar": "missed, with a mean error in a change of 0.92 eV, against a bar of 0.35 and 1.76 for predicting no change", "least_change_taken_as_resolved": "0.95 eV"}, "conduction offset": {"bar": "missed, with a mean error in a change of 0.70 eV, against a bar of 0.35 and 1.42 for predicting no change", "least_change_taken_as_resolved": "0.95 eV"}}}, "known_limit": "An outer plane is only partly filled on Pb₂OClF(010) (which keeps Cl of a plane of Cl₂). Such a face's bare levels may be far from a real surface's, and so may the line-up where the crystals hardly bond. The comparison with measurements didn't count these among its partly filled polar planes. Our DFT code often warns that a k-mesh, which is shifted off Γ, lacks the crystal's symmetry. For 107 bulk crystals with that warning, the HSE06 gaps were within 0.1 eV of VASP's. Its effect on the slabs is untested.", "warnings": ["Nothing tests whether the two crystals would react, or whether this interface could be grown. Other faces, endings or oxygen contents can give very different values."], "substrate": {"formula": "Pb2OClF", "space_group": "Cmme", "lattice_lengths_A": [5.727, 12.467, 5.735], "face": "(010)", "cells_in_the_ending": 1, "outer_planes_before_relaxing": "Cl, Pb₂ at 1.8 Å", "hse06_gap_eV": 3.34, "spin_orbit_coupling_included": true, "bare_ionisation_energy_eV": 7.2, "bare_electron_affinity_eV": 3.86}, "film": {"formula": "Sr2TiO4", "space_group": "I4/mmm", "lattice_lengths_A": [3.881, 3.881, 12.579], "face": "(001)", "cells_in_the_ending": 1, "outer_planes_before_relaxing": "SrO, TiO₂ at 2.0 Å", "hse06_gap_eV": 3.53, "spin_orbit_coupling_included": true, "bare_ionisation_energy_eV": 4.92, "bare_electron_affinity_eV": 1.39}, "fit": "2 cells of Sr₂TiO₄(001) on 1 of Pb₂OClF(010), with [110] along [100], in 32.8 Å² and 72 atoms; the film is strained by +4.5% and +4.3% in the plane and −2.5% along its normal", "values": {"valence_offset_eV": 1.57, "conduction_offset_eV": 1.77, "work_of_separation_J_per_m2": 0.36, "shortest_distance_across_A": 2.91, "interface_dipole_eV": -0.71, "alignment": "staggered (type II), with the lower conduction edge in Pb₂OClF and the higher valence edge in Sr₂TiO₄"}, "standard_errors": {}, "definitions": {"valence_offset_eV": "The film's valence edge less the substrate's.", "conduction_offset_eV": "The film's conduction edge less the substrate's.", "work_of_separation_J_per_m2": "The energy to part the interface into two relaxed slabs, with the film still strained.", "shortest_distance_across_A": "The shortest distance between an atom of the substrate and one of the film.", "interface_dipole_eV": "How far joining raises the film's levels against the substrate's, from where a common vacuum level puts them."}, "search": ["the learned potential PET-MAD, with D3's dispersion, relaxed 32 placings, and has a work of separation of 0.50 J/m² for this one", "Pb₂OClF ends, before relaxing and in one cell of its face, in Cl, Pb₂ at 1.8 Å", "Sr₂TiO₄ ends, before relaxing and in one cell of its face, in SrO, TiO₂ at 2.0 Å"], "other_endings": [], "bonding": "shortest distance across 2.91 Å (Sr–Cl, the film's atom first); contacts within 1.17 times their covalent radii and 0.7 Å of both atoms' shortest: Sr–Cl 3.0 per nm² at 2.91 Å", "structure": {"cell_A": [[5.727, 0.0, 0.0], [0.0, 5.735, 0.0], [0.0, 0.0, 50.4]], "symbols": "Cl Pb Pb O O F F Pb Pb Cl Cl Pb Pb O O F F Pb Pb Cl Cl Pb Pb O O F F Pb Pb Cl O Sr Ti O O Sr O O Sr Ti O O Sr O O Sr Ti O O Sr O O Sr Ti O O Sr O O Sr Ti O O Sr O O Sr Ti O O Sr O", "substrate_atoms": 30, "positions_from_the_learned_potential_A": [[0.0, 4.5, 6.9], [2.86, 4.42, 8.37], [5.73, 1.21, 8.32], [1.45, 0.04, 9.65], [4.27, 0.05, 9.65], [1.48, 2.91, 9.68], [4.25, 2.91, 9.68], [2.86, 1.3, 10.99], [5.72, 4.5, 10.94], [2.86, 4.46, 12.81], [0.0, 1.28, 12.81], [0.0, 4.46, 14.63], [2.86, 1.27, 14.63], [4.29, 0.0, 15.93], [1.43, 0.0, 15.93], [4.29, 2.87, 15.93], [1.43, 2.87, 15.93], [0.0, 1.27, 17.23], [2.86, 4.46, 17.23], [0.0, 4.46, 19.05], [2.86, 1.28, 19.05], [2.86, 4.44, 20.81], [5.72, 1.25, 20.86], [1.45, 5.7, 22.15], [4.27, 5.7, 22.16], [1.46, 2.85, 22.17], [4.26, 2.85, 22.17], [2.86, 1.3, 23.43], [5.73, 4.5, 23.46], [5.72, 1.37, 24.79], [5.72, 3.75, 43.5], [0.3, 1.03, 43.32], [0.26, 3.85, 41.62], [4.4, 2.35, 41.61], [1.57, 2.42, 41.61], [0.23, 0.99, 39.84], [0.04, 3.77, 39.67], [0.15, 0.95, 37.42], [0.15, 3.82, 37.23], [0.15, 0.95, 35.48], [1.58, 2.39, 35.47], [4.44, 2.39, 35.47], [0.15, 3.82, 33.72], [0.15, 0.95, 33.53], [0.03, 3.66, 31.3], [0.23, 1.03, 31.09], [0.28, 3.82, 29.33], [4.42, 2.34, 29.24], [1.57, 2.43, 29.24], [0.3, 0.86, 27.61], [5.73, 4.04, 27.48], [2.86, 0.88, 43.5], [3.17, 3.89, 43.32], [3.12, 0.98, 41.62], [1.54, 5.21, 41.61], [4.43, 5.29, 41.61], [3.1, 3.86, 39.84], [2.9, 0.91, 39.67], [3.01, 3.82, 37.42], [3.01, 0.95, 37.23], [3.01, 3.82, 35.48], [4.44, 5.25, 35.47], [1.58, 5.25, 35.47], [3.01, 0.96, 33.72], [3.01, 3.82, 33.53], [2.9, 1.11, 31.3], [3.11, 3.75, 31.1], [3.14, 0.95, 29.33], [1.55, 5.21, 29.47], [4.41, 5.29, 29.47], [3.19, 3.92, 27.62], [2.87, 0.73, 27.48]], "relaxed_positions_A": [[0.0, 4.5, 6.9], [2.86, 4.42, 8.37], [5.73, 1.21, 8.32], [1.45, 0.04, 9.65], [4.27, 0.05, 9.65], [1.48, 2.91, 9.68], [4.25, 2.91, 9.68], [2.86, 1.3, 10.99], [5.72, 4.5, 10.94], [2.86, 4.46, 12.81], [0.0, 1.28, 12.81], [0.0, 4.46, 14.63], [2.86, 1.27, 14.63], [4.29, 0.0, 15.93], [1.43, 0.0, 15.93], [4.29, 2.87, 15.93], [1.43, 2.87, 15.93], [0.0, 1.27, 17.23], [2.86, 4.46, 17.23], [0.0, 4.46, 19.05], [2.86, 1.28, 19.05], [2.87, 4.42, 20.85], [5.73, 1.22, 20.92], [1.46, 5.66, 22.19], [4.27, 5.66, 22.19], [1.48, 2.83, 22.19], [4.24, 2.83, 22.19], [2.86, 1.28, 23.49], [5.73, 4.49, 23.52], [5.72, 1.38, 24.71], [5.72, 3.76, 43.4], [0.3, 1.03, 43.21], [0.26, 3.86, 41.52], [4.4, 2.35, 41.51], [1.57, 2.43, 41.51], [0.23, 1.0, 39.74], [0.04, 3.78, 39.57], [0.15, 0.96, 37.32], [0.15, 3.83, 37.13], [0.15, 0.96, 35.37], [1.58, 2.39, 35.37], [4.44, 2.39, 35.37], [0.15, 3.83, 33.62], [0.15, 0.96, 33.43], [0.05, 3.68, 31.19], [0.23, 1.03, 31.02], [0.27, 3.83, 29.24], [4.43, 2.35, 29.15], [1.57, 2.44, 29.15], [0.27, 0.87, 27.56], [5.74, 4.04, 27.36], [2.86, 0.89, 43.4], [3.17, 3.9, 43.21], [3.12, 0.99, 41.52], [1.54, 5.22, 41.51], [4.43, 5.3, 41.51], [3.1, 3.87, 39.74], [2.9, 0.92, 39.57], [3.01, 3.83, 37.32], [3.01, 0.96, 37.13], [3.01, 3.83, 35.37], [4.44, 5.26, 35.37], [1.58, 5.26, 35.37], [3.01, 0.96, 33.62], [3.01, 3.83, 33.43], [2.91, 1.11, 31.19], [3.1, 3.76, 31.02], [3.13, 0.96, 29.24], [1.56, 5.22, 29.36], [4.41, 5.3, 29.36], [3.16, 3.93, 27.58], [2.89, 0.75, 27.35]], "largest_force_eV_per_A": 0.034}, "notes_on_the_results": {"warnings": ["In the slab of Sr₂TiO₄, the elements' potentials have shifted from the bulk's by amounts that differ by 0.29 eV, and their mean places its edges."]}, "run_times": ["structure search with the learned potential PET-MAD and D3 (72 atoms): 175 s on 16 vCPUs (AMD EPYC).", "r²SCAN+rVV10 potentials and edges of a bulk crystal in our DFT code, 2 runs (7 to 10 atoms): 4 to 8 s each on 16 vCPUs (AMD EPYC).", "HSE06 band edges of a bulk crystal in our DFT code, 2 runs (7 to 10 atoms): 5 to 8 s each on 16 vCPUs (AMD EPYC).", "r²SCAN+rVV10 relaxation of a slab in our DFT code, 3 runs (30 to 72 atoms): 24 to 240 s each on 16 vCPUs (AMD EPYC).", "r²SCAN+rVV10 single point of a slab in our DFT code, 3 runs (30 to 72 atoms): 14 to 52 s each on 16 vCPUs (AMD EPYC)."]}